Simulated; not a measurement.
{"material": "Cmcm CaAg(001) on Pmc2₁ AlInN₂(100) [wurtzite (11-20)]", "family": "metals on semiconductors and insulators", "design": {"substrate": "AlInN2", "film": "CaAg", "fit": 1}, "method": "One abrupt interface between two stoichiometric slabs in vacuum, at 0 K, with the film strained to the substrate. Indices are on the axes of each space group's standard setting. Each crystal was relaxed beforehand in r²SCAN+rVV10 in VASP. The learned potential PET-MAD ranked its faces and endings, and with D3 chose the arrangement, and but for magnetic metals and some other magnets set the film's thinning and inner displacements and each slab's far face, which DFT holds as they are. r²SCAN+rVV10 in our DFT code (PAW, 480 eV, dipole correction) relaxed up to 6 Å on each side of the interface, and the same atoms of each slab alone, for up to three pairs of endings. The values are those of the pair with the highest work of separation less the cost of its two cuts, which is the potential's less what the bare slabs gain in DFT. Band edges are those of the unstrained bulk crystals in HSE06, plus any spin–orbit shift from r²SCAN in VASP, lined up by the atoms' potentials in each slab's middle, and followed to the interface along any field there.", "check_against_measurements": {"summary": "The barriers were compared with published measurements on 249 pairs, whatever face was measured and with a pair's two barriers related by its measured gap, and were 0.45 eV off for electrons and 0.53 for holes (root mean square), with the largest misses on wide gaps. Their differences between two substrates under one metal beat predicting none, though for electrons only narrowly without the gaps of over 5 eV, but those between two metals on one substrate didn't: they were 0.44 eV off against 0.38, though 70% of those measured at 0.2 eV or more had the right sign. The works were compared with those of 62 pairs, mostly from liquid drops on ceramics or glass and then raised by 28% (the median by which the solid metals' calculated surface energies exceed their liquids' measured surface tensions), and were 0.76 J/m² too high on average, most of all on nitrides, SiC and diamond, and their differences were worse than predicting none (1.04 against 0.54 J/m²). The dipole is unchecked. Where two metals' barriers were calculated to differ by 0.65 eV or more, the measured difference was typically a third of that, so a ranking of metals is the calculation's, and may not hold in real contacts. The 25 electron barriers that were calculated at 0.6 eV or less, with 1.5 eV or more for holes, were 0.5 eV too low on average. About a fifth of the library was added after this comparison: most of its magnets, ordered alloys and semimetals, every crystal of over 24 atoms, and those with Pr, Nd or a noble gas. Eleven electron barriers with those metals, seven of them Cr's, were then 0.77 eV off, or 0.43 without Cr on BN, which was 2.2 eV too low. Three more were stopped unfinished.", "properties": {"electron barrier": {"bar": "missed, with an error in a change of substrate of 0.63 eV, against a bar of 0.40 and 1.31 for predicting no change", "least_change_taken_as_resolved": "0.65 eV"}, "hole barrier": {"bar": "missed, with an error in a change of substrate of 0.80 eV, against a bar of 0.40 and 1.71 for predicting no change", "least_change_taken_as_resolved": "0.8 eV"}}, "failed": {"a barrier's change between two metals on one substrate": "an error of 0.44 eV, against a bar of 0.40 and 0.38 for predicting no change", "work of separation": "an error in a change of 1.04 J/m², against a bar of 0.45 and 0.54 for predicting no change"}}, "known_limit": "Against measurements of liquid metals on crystals with a gap, this method's works of separation did worse than predicting no change. They are those of ideal, clean faces, and can be many times the measured ones, above all on diamond, SiC and nitrides.", "warnings": ["Under this face, AlInN₂'s ordered cell has planes with unlike shares of In and Al, where a random alloy's are alike. So its bare levels and the values belong to this ordering and ending, and needn't be the alloy's.", "AlInN₂ is a small ordered cell, which stands for a crystal whose mixed atoms are usually disordered. Its gap and band edges may differ from a random one's by a few tenths of an eV.", "Nothing tests how far the two crystals would react in time, or whether this interface could be grown. Other faces, endings or oxygen contents can give very different values."], "caution": "Some of these results are doubtful; see the notes after them.", "substrate": {"formula": "AlInN2", "space_group": "Pmc2_1", "lattice_lengths_A": [3.288, 5.762, 5.368], "face": "(100)", "cells_in_the_ending": 1, "outer_planes_before_relaxing": "In₂N₂, Al₂N₂ at 1.6 Å", "on_the_relaxed_bare_face": "each element's outermost atom lies at a depth of 0.0 Å for N, 0.0 Å for In and 1.6 Å for Al", "hse06_gap_eV": 2.51, "r2scan_rvv10_gap_without_spin_orbit_coupling_eV": 1.75, "spin_orbit_coupling_included": true, "bare_ionisation_energy_eV": 5.72, "bare_electron_affinity_eV": 3.2}, "film": {"formula": "CaAg", "space_group": "Cmcm", "lattice_lengths_A": [3.979, 11.276, 4.695], "face": "(001)", "cells_in_the_ending": 1, "outer_planes_before_relaxing": "CaAg, CaAg at 2.3 Å", "on_the_relaxed_bare_face": "each element's outermost atom lies at a depth of 0.0 Å for Ca and 0.1 Å for Ag", "note": "The lattice lengths are the unstrained crystal's, and the bare levels the strained film's.", "bare_work_function_eV": 3.23}, "fit": "3 cells of CaAg(001) on 2 of AlInN₂(100), with [3-10] along [01-1], in 61.9 Å² and 126 atoms; the film is strained by −3.5% and −4.8% in the plane and +4.2% along its normal", "values": {"electron_barrier_eV": 1.24, "hole_barrier_eV": 1.28, "work_of_separation_J_per_m2": 2.31, "shortest_distance_across_A": 2.19, "interface_dipole_eV": -1.2}, "standard_errors": {}, "definitions": {"electron_barrier_eV": "The substrate's conduction edge less the Fermi level.", "hole_barrier_eV": "The Fermi level less the substrate's valence edge.", "work_of_separation_J_per_m2": "The energy to part the interface into two relaxed slabs, with the film still strained.", "shortest_distance_across_A": "The shortest distance between an atom of the substrate and one of the film.", "interface_dipole_eV": "How far joining raises the film's levels against the substrate's, from where a common vacuum level puts them."}, "search": ["the learned potential PET-MAD, with D3's dispersion, relaxed 32 placings of 2 pairs of endings, and has a work of separation of 2.21 J/m² for this one", "AlInN₂ ends, before relaxing and in one cell of its face, in In₂N₂, Al₂N₂ at 1.6 Å", "CaAg ends, before relaxing and in one cell of its face, in CaAg, CaAg at 2.3 Å", "AlInN₂'s indices are on its ordered cell's axes, and its (100) is the (11-20) face of its parent wurtzite"], "other_endings": ["in the same DFT with AlInN₂ ending in Al₂N₂, In₂N₂ at 1.6 Å, which ranks 0.87 J/m² behind: electron barrier 0.16 eV, hole barrier 2.35 eV, dipole −1.21 eV and work of separation 1.44 J/m², with a bare ionisation energy of 6.79 eV for AlInN₂ and Ca–N nearest across (its joined cell's furthest atom, of Ag, moved 0.75 Å; less sure, for charge in r²SCAN's own bands)"], "bonding": "shortest distance across 2.19 Å (Ca–N, the film's atom first); contacts within 1.17 times their covalent radii and 0.7 Å of both atoms' shortest: Ca–N 4.8 per nm² at 2.19–2.24 Å, Ag–N 1.6 per nm² at 2.28 Å, Ag–In 6.5 per nm² at 2.75–2.99 Å", "structure": {"cell_A": [[5.368, 5.762, 0.0], [-5.368, 5.762, 0.0], [0.0, 0.0, 44.8]], "symbols": "Al Al N N In In N N Al Al N N In In N N Al Al N N In In N N Al Al N N In In N N Al Al N N In In N N Al Al N N In In N N Al Al N N In In N N Al Al N N In In N N Al Al N N In In N N Al Al N N In In N N Al Al N N In In N N Al Al N N In In N N Ca Ag Ca Ag Ca Ag Ca Ag Ca Ag Ca Ag Ca Ag Ca Ag Ca Ag Ca Ag Ca Ag Ca Ag Ca Ag Ca Ag Ca Ag", "substrate_atoms": 96, "positions_from_the_learned_potential_A": [[2.76, 3.59, 7.58], [0.07, 2.18, 7.58], [-0.86, 9.43, 7.26], [1.82, 2.1, 7.26], [-0.03, 4.79, 8.85], [-2.71, 6.74, 8.85], [2.15, 4.67, 8.97], [-0.54, 6.86, 8.97], [2.7, 3.79, 10.61], [0.02, 1.97, 10.61], [-0.78, 9.44, 10.56], [1.9, 2.08, 10.56], [0.0, 4.75, 12.22], [-2.68, 6.78, 12.22], [2.19, 4.67, 12.22], [-0.5, 6.86, 12.22], [2.7, 3.81, 13.86], [0.01, 1.96, 13.86], [-0.8, 9.41, 13.86], [1.89, 2.11, 13.86], [0.0, 4.75, 15.51], [-2.68, 6.78, 15.51], [2.19, 4.67, 15.51], [-0.5, 6.86, 15.51], [2.7, 3.81, 17.15], [0.01, 1.96, 17.15], [-0.8, 9.41, 17.15], [1.89, 2.11, 17.15], [0.0, 4.75, 18.8], [-2.68, 6.78, 18.8], [2.19, 4.67, 18.8], [-0.5, 6.86, 18.8], [2.7, 3.81, 20.44], [0.01, 1.96, 20.44], [-0.8, 9.41, 20.44], [1.89, 2.11, 20.44], [-0.02, 4.75, 22.11], [-2.7, 6.76, 22.09], [2.16, 4.68, 22.04], [-0.52, 6.85, 22.06], [2.65, 3.81, 23.66], [-0.03, 1.95, 23.69], [-0.84, 9.4, 23.74], [1.85, 2.1, 23.73], [-0.04, 4.73, 25.49], [-2.76, 6.83, 25.46], [2.08, 4.74, 25.17], [-0.58, 6.82, 25.29], [-2.61, 3.59, 7.58], [0.07, 7.94, 7.58], [-0.86, 3.67, 7.26], [1.82, 7.86, 7.26], [-0.03, 10.55, 8.85], [2.66, 6.74, 8.85], [-3.22, 4.67, 8.97], [-0.54, 1.09, 8.97], [-2.67, 3.79, 10.61], [0.02, 7.73, 10.61], [-0.78, 3.68, 10.56], [1.9, 7.85, 10.56], [0.0, 10.51, 12.22], [2.69, 6.78, 12.22], [-3.18, 4.67, 12.22], [-0.5, 1.09, 12.22], [-2.67, 3.81, 13.86], [0.01, 7.72, 13.86], [-0.8, 3.65, 13.86], [1.89, 7.87, 13.86], [0.0, 10.51, 15.51], [2.69, 6.78, 15.51], [-3.18, 4.67, 15.51], [-0.5, 1.09, 15.51], [-2.67, 3.81, 17.15], [0.01, 7.72, 17.15], [-0.8, 3.65, 17.15], [1.89, 7.87, 17.15], [0.0, 10.51, 18.8], [2.69, 6.78, 18.8], [-3.18, 4.67, 18.8], [-0.5, 1.09, 18.8], [-2.67, 3.81, 20.44], [0.01, 7.72, 20.44], [-0.8, 3.65, 20.44], [1.89, 7.87, 20.44], [-0.02, 10.52, 22.1], [2.66, 6.77, 22.1], [-3.21, 4.67, 22.05], [-0.53, 1.09, 22.05], [-2.72, 3.84, 23.7], [-0.03, 7.7, 23.71], [-0.83, 3.67, 23.78], [1.85, 7.89, 23.75], [-0.14, 10.49, 25.42], [2.62, 6.78, 25.41], [-3.32, 4.75, 25.23], [-0.59, 1.06, 25.23], [-0.0, 7.83, 37.54], [-3.01, 7.83, 37.46], [-2.38, 5.9, 35.14], [0.63, 5.91, 35.15], [-0.07, 7.84, 32.75], [-3.1, 7.81, 32.75], [-2.58, 5.94, 30.24], [0.63, 6.25, 30.37], [-0.38, 7.41, 27.44], [2.47, 3.47, 27.03], [-0.0, 3.99, 37.54], [-3.01, 3.99, 37.46], [2.99, 7.83, 35.14], [0.63, 2.07, 35.15], [-0.07, 4.0, 32.75], [-3.1, 3.97, 32.75], [3.29, 7.84, 30.4], [-0.16, 4.41, 28.49], [-2.95, 3.92, 27.23], [-0.55, 10.42, 28.23], [-0.0, 0.15, 37.54], [2.35, 5.91, 37.46], [2.99, 3.98, 35.14], [0.63, 9.75, 35.15], [-0.07, 0.16, 32.75], [2.27, 5.89, 32.75], [2.68, 3.89, 30.27], [0.71, 9.43, 30.36], [-0.03, 1.64, 27.3], [2.38, 6.2, 28.1]], "relaxed_positions_A": [[2.76, 3.59, 7.58], [0.07, 2.18, 7.58], [-0.86, 9.43, 7.26], [1.82, 2.1, 7.26], [-0.03, 4.79, 8.85], [-2.71, 6.74, 8.85], [2.15, 4.67, 8.97], [-0.54, 6.86, 8.97], [2.7, 3.79, 10.61], [0.02, 1.97, 10.61], [-0.78, 9.44, 10.56], [1.9, 2.08, 10.56], [0.0, 4.75, 12.22], [-2.68, 6.78, 12.22], [2.19, 4.67, 12.22], [-0.5, 6.86, 12.22], [2.7, 3.81, 13.86], [0.01, 1.96, 13.86], [-0.8, 9.41, 13.86], [1.89, 2.11, 13.86], [0.0, 4.75, 15.51], [-2.68, 6.78, 15.51], [2.19, 4.67, 15.51], [-0.5, 6.86, 15.51], [2.7, 3.81, 17.15], [0.01, 1.96, 17.15], [-0.8, 9.41, 17.15], [1.89, 2.11, 17.15], [0.0, 4.75, 18.8], [-2.68, 6.78, 18.8], [2.19, 4.67, 18.8], [-0.5, 6.86, 18.8], [2.7, 3.81, 20.44], [0.01, 1.96, 20.44], [-0.8, 9.41, 20.44], [1.89, 2.11, 20.44], [-0.02, 4.75, 22.12], [-2.69, 6.77, 22.09], [2.16, 4.68, 22.04], [-0.51, 6.85, 22.07], [2.65, 3.82, 23.68], [-0.03, 1.95, 23.7], [-0.84, 9.4, 23.75], [1.85, 2.12, 23.72], [-0.03, 4.72, 25.51], [-2.74, 6.84, 25.41], [2.09, 4.76, 25.19], [-0.57, 6.81, 25.29], [-2.61, 3.59, 7.58], [0.07, 7.94, 7.58], [-0.86, 3.67, 7.26], [1.82, 7.86, 7.26], [-0.03, 10.55, 8.85], [2.66, 6.74, 8.85], [-3.22, 4.67, 8.97], [-0.54, 1.09, 8.97], [-2.67, 3.79, 10.61], [0.02, 7.73, 10.61], [-0.78, 3.68, 10.56], [1.9, 7.85, 10.56], [0.0, 10.51, 12.22], [2.69, 6.78, 12.22], [-3.18, 4.67, 12.22], [-0.5, 1.09, 12.22], [-2.67, 3.81, 13.86], [0.01, 7.72, 13.86], [-0.8, 3.65, 13.86], [1.89, 7.87, 13.86], [0.0, 10.51, 15.51], [2.69, 6.78, 15.51], [-3.18, 4.67, 15.51], [-0.5, 1.09, 15.51], [-2.67, 3.81, 17.15], [0.01, 7.72, 17.15], [-0.8, 3.65, 17.15], [1.89, 7.87, 17.15], [0.0, 10.51, 18.8], [2.69, 6.78, 18.8], [-3.18, 4.67, 18.8], [-0.5, 1.09, 18.8], [-2.67, 3.81, 20.44], [0.01, 7.72, 20.44], [-0.8, 3.65, 20.44], [1.89, 7.87, 20.44], [-0.01, 10.51, 22.1], [2.66, 6.78, 22.11], [-3.2, 4.67, 22.05], [-0.52, 1.09, 22.05], [-2.72, 3.84, 23.71], [-0.02, 7.7, 23.72], [-0.83, 3.66, 23.8], [1.86, 7.89, 23.77], [-0.13, 10.47, 25.44], [2.65, 6.81, 25.44], [-3.31, 4.77, 25.23], [-0.56, 1.05, 25.24], [-0.0, 7.74, 37.55], [-3.01, 7.73, 37.47], [-2.38, 5.81, 35.16], [0.63, 5.82, 35.16], [-0.07, 7.75, 32.76], [-3.1, 7.72, 32.76], [-2.54, 5.83, 30.34], [0.63, 6.2, 30.36], [-0.38, 7.4, 27.44], [2.47, 3.47, 27.04], [-0.0, 3.89, 37.55], [-3.01, 3.89, 37.47], [2.99, 7.73, 35.16], [0.63, 1.97, 35.16], [-0.07, 3.91, 32.76], [-3.1, 3.88, 32.76], [3.28, 7.73, 30.36], [-0.14, 4.4, 28.48], [-2.95, 3.93, 27.23], [-0.58, 10.41, 28.26], [-0.0, 0.05, 37.55], [2.36, 5.81, 37.47], [2.99, 3.89, 35.16], [0.63, 9.66, 35.16], [-0.07, 0.06, 32.76], [2.27, 5.8, 32.76], [2.63, 3.79, 30.24], [0.68, 9.32, 30.34], [-0.02, 1.63, 27.31], [2.36, 6.13, 28.09]], "largest_force_eV_per_A": 0.027}, "notes_on_the_results": {"warnings": ["The joined cell has rearranged, moving an atom of Ag in CaAg by 3.1 Å, and another search could end elsewhere."]}, "run_times": ["structure search with the learned potential PET-MAD and D3 (126 atoms): 360 s on 16 vCPUs (AMD EPYC).", "r²SCAN+rVV10 potentials and edges of a bulk crystal in our DFT code (8 atoms): 5 s on 16 vCPUs (AMD EPYC).", "HSE06 band edges of a bulk crystal in our DFT code (8 atoms): 9 s on 16 vCPUs (AMD EPYC).", "r²SCAN+rVV10 relaxation of a slab in our DFT code, 4 runs (96 to 126 atoms): 46 to 196 s each on 16 vCPUs (AMD EPYC).", "r²SCAN+rVV10 single point of a slab in our DFT code, 4 runs (96 to 126 atoms): 39 to 200 s each on 16 vCPUs (AMD EPYC).", "r²SCAN+rVV10 relaxation of a slab in our DFT code (30 atoms): 60 s on 16 vCPUs (AMD EPYC).", "r²SCAN+rVV10 single point of a slab in our DFT code (30 atoms): 50 s on 16 vCPUs (AMD EPYC)."]}